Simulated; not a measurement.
{"material": "P4/mmm FePt(100) on Pm-3m Sr₃BiN(110)", "family": "metals on semiconductors and insulators", "design": {"substrate": "Sr3BiN", "film": "FePt", "fit": 1}, "method": "One abrupt interface between two stoichiometric slabs in vacuum, at 0 K, with the film strained to the substrate. Indices are on the axes of each space group's standard setting. Each crystal was relaxed beforehand in r²SCAN+rVV10 in VASP. The learned potential PET-MAD ranked its faces and endings, and with D3 chose the arrangement, and but for magnetic metals and some other magnets set the film's thinning and inner displacements and each slab's far face, which DFT holds as they are. r²SCAN+rVV10 in our DFT code (PAW, 480 eV, dipole correction) relaxed up to 6 Å on each side of the interface, and the same atoms of each slab alone, for up to three pairs of endings. The values are those of the pair with the highest work of separation less the cost of its two cuts, which is the potential's less what the bare slabs gain in DFT. Band edges are those of the unstrained bulk crystals in HSE06, plus any spin–orbit shift, lined up by the atoms' potentials in each slab's middle, and followed to the interface along any field there. The spin–orbit shifts of Sr₃BiN are HSE06's own, on that build. They're how far the whole zone's edges move, against the mean potential, when the coupling is turned on.", "check_against_measurements": {"summary": "The barriers were compared with published measurements on 249 pairs, whatever face was measured and with a pair's two barriers related by its measured gap, and were 0.45 eV off for electrons and 0.53 for holes (root mean square), with the largest misses on wide gaps. Their differences between two substrates under one metal beat predicting none, though for electrons only narrowly without the gaps of over 5 eV, but those between two metals on one substrate didn't: they were 0.44 eV off against 0.38, though 70% of those measured at 0.2 eV or more had the right sign. The works were compared with those of 62 pairs, mostly from liquid drops on ceramics or glass and then raised by 28% (the median by which the solid metals' calculated surface energies exceed their liquids' measured surface tensions), and were 0.76 J/m² too high on average, most of all on nitrides, SiC and diamond, and their differences were worse than predicting none (1.04 against 0.54 J/m²). The dipole is unchecked. Where two metals' barriers were calculated to differ by 0.65 eV or more, the measured difference was typically a third of that, so a ranking of metals is the calculation's, and may not hold in real contacts. The 25 electron barriers that were calculated at 0.6 eV or less, with 1.5 eV or more for holes, were 0.5 eV too low on average. About a fifth of the library was added after this comparison: most of its magnets, ordered alloys and semimetals, every crystal of over 24 atoms, and those with Pr, Nd or a noble gas. Eleven electron barriers with those metals, seven of them Cr's, were then 0.77 eV off, or 0.43 without Cr on BN, which was 2.2 eV too low. Three more were stopped unfinished.", "properties": {"electron barrier": {"bar": "missed, with an error in a change of substrate of 0.63 eV, against a bar of 0.40 and 1.31 for predicting no change", "least_change_taken_as_resolved": "0.65 eV"}, "hole barrier": {"bar": "missed, with an error in a change of substrate of 0.80 eV, against a bar of 0.40 and 1.71 for predicting no change", "least_change_taken_as_resolved": "0.8 eV"}}, "failed": {"a barrier's change between two metals on one substrate": "an error of 0.44 eV, against a bar of 0.40 and 0.38 for predicting no change", "work of separation": "an error in a change of 1.04 J/m², against a bar of 0.45 and 0.54 for predicting no change"}}, "known_limit": "Against measurements of liquid metals on crystals with a gap, this method's works of separation did worse than predicting no change. They are those of ideal, clean faces, and can be many times the measured ones, above all on diamond, SiC and nitrides.", "warnings": ["Nothing tests how far the two crystals would react in time, or whether this interface could be grown. Other faces, endings or oxygen contents can give very different values."], "caution": "Some of these results are doubtful; see the notes after them.", "substrate": {"formula": "Sr3BiN", "space_group": "Pm-3m", "lattice_lengths_A": [5.209, 5.209, 5.209], "face": "(110)", "cells_in_the_ending": 1, "outer_planes_before_relaxing": "Sr, SrBiN at 1.8 Å (the cut goes through a plane of Sr₂, and leaves it partly filled, with Sr)", "on_the_relaxed_bare_face": "each element's outermost atom lies at a depth of 0.0 Å for Sr, 1.4 Å for N and 1.5 Å for Bi", "hse06_gap_eV": 0.58, "r2scan_rvv10_gap_without_spin_orbit_coupling_eV": 0.55, "spin_orbit_coupling_included": true, "bare_ionisation_energy_eV": 1.78, "bare_electron_affinity_eV": 1.21}, "film": {"formula": "FePt", "space_group": "P4/mmm", "lattice_lengths_A": [2.727, 2.727, 3.709], "face": "(100)", "cells_in_the_ending": 1, "outer_planes_before_relaxing": "Pt, Fe at 1.4 Å, Pt at 2.7 Å", "on_the_relaxed_bare_face": "each element's outermost atom lies at a depth of 0.0 Å for Pt and 1.3 Å for Fe", "note": "The lattice lengths are the unstrained crystal's, and the bare levels the strained film's.", "bare_work_function_eV": 5.03}, "fit": "4 cells of FePt(100) on 1 of Sr₃BiN(110), with [010] along [001], in 38.4 Å² and 70 atoms; the film is strained by −0.7% and −4.5% in the plane and +2.9% along its normal", "values": {"electron_barrier_eV": 0.61, "hole_barrier_eV": -0.04, "work_of_separation_J_per_m2": 1.63, "shortest_distance_across_A": 2.97, "interface_dipole_eV": 3.21}, "standard_errors": {"electron_barrier_eV": 0.2, "hole_barrier_eV": 0.2, "interface_dipole_eV": 0.2}, "definitions": {"electron_barrier_eV": "The substrate's conduction edge less the Fermi level.", "hole_barrier_eV": "The Fermi level less the substrate's valence edge.", "work_of_separation_J_per_m2": "The energy to part the interface into two relaxed slabs, with the film still strained.", "shortest_distance_across_A": "The shortest distance between an atom of the substrate and one of the film.", "interface_dipole_eV": "How far joining raises the film's levels against the substrate's, from where a common vacuum level puts them.", "standard_errors": "Rough allowances for tied endings, a field in a slab, charge in r²SCAN's bands or a semimetal's gap on the k-mesh. They aren't statistical, and leave out the method's own error."}, "search": ["the learned potential PET-MAD, with D3's dispersion, relaxed 32 placings of 2 pairs of endings, and has a work of separation of 1.61 J/m² for this one", "Sr₃BiN ends, before relaxing and in one cell of its face, in Sr, SrBiN at 1.8 Å (the cut goes through a plane of Sr₂, and leaves it partly filled, with Sr)", "FePt ends, before relaxing and in one cell of its face, in Pt, Fe at 1.4 Å, Pt at 2.7 Å", "FePt's (100) is (110) on the fcc-like axes that are often used for it", "the potential has no spin, and was given Cr in place of Fe", "in the search, ferromagnetic FePt kept its bulk's structure throughout"], "other_endings": ["in the same DFT with FePt ending in Fe, Pt at 1.4 Å, Fe at 2.7 Å, which ranks 0.36 J/m² behind: electron barrier 0.63 eV, hole barrier −0.06 eV, dipole +1.97 eV and work of separation 0.95 J/m², with a bare work function of 3.81 eV for FePt and Fe–Bi nearest across (its joined cell's furthest atom, of Sr, moved 0.67 Å; less sure, for charge in r²SCAN's own bands and a negative barrier)"], "bonding": "shortest distance across 2.97 Å (Pt–Sr, the film's atom first); contacts within 1.17 times their covalent radii and 0.7 Å of both atoms' shortest: Pt–Sr 15.6 per nm² at 2.97–3.21 Å, Pt–Bi 5.2 per nm² at 3.09–3.31 Å, Fe–Sr 2.6 per nm² at 3.11 Å", "structure": {"cell_A": [[5.209, 0.0, 0.0], [0.0, 7.367, 0.0], [0.0, 0.0, 50.4]], "symbols": "Sr Sr Bi N Sr Sr Sr Bi N Sr Sr Sr Bi N Sr Sr Sr Bi N Sr Sr Sr Bi N Sr Sr Sr Bi N Sr Fe Pt Fe Pt Fe Pt Fe Pt Fe Pt Fe Pt Fe Pt Fe Pt Fe Pt Fe Pt Fe Pt Fe Pt Fe Pt Fe Pt Fe Pt Fe Pt Fe Pt Fe Pt Fe Pt Fe Pt", "substrate_atoms": 30, "positions_from_the_learned_potential_A": [[2.6, 2.09, 7.34], [0.0, 7.15, 8.66], [0.0, 3.57, 8.87], [2.6, 0.22, 8.73], [2.61, 5.4, 10.4], [2.61, 1.71, 10.74], [0.0, 3.68, 12.42], [0.0, 0.0, 12.42], [2.6, 3.68, 12.42], [2.6, 1.84, 14.26], [2.6, 5.53, 14.26], [0.0, 0.0, 16.11], [0.0, 3.68, 16.11], [2.6, 0.0, 16.11], [2.6, 5.53, 17.95], [2.6, 1.84, 17.95], [0.0, 3.68, 19.79], [0.0, 0.0, 19.79], [2.6, 3.68, 19.79], [2.6, 1.84, 21.63], [2.6, 5.53, 21.63], [0.0, 0.06, 23.48], [5.21, 3.6, 23.34], [2.6, 7.33, 23.52], [2.6, 5.11, 24.94], [2.61, 1.56, 25.76], [0.01, 3.44, 27.54], [0.01, 0.07, 27.78], [2.6, 3.72, 26.83], [2.61, 5.56, 28.4], [2.61, 1.99, 43.06], [3.91, 0.15, 41.66], [2.61, 1.99, 40.26], [3.91, 0.15, 38.86], [2.61, 1.99, 37.45], [3.91, 0.15, 36.05], [2.61, 1.99, 34.65], [3.91, 0.15, 33.25], [2.61, 1.99, 31.84], [3.91, 0.15, 30.44], [2.61, 5.67, 43.06], [3.91, 3.83, 41.66], [2.61, 5.67, 40.26], [3.91, 3.83, 38.86], [2.61, 5.67, 37.45], [3.91, 3.83, 36.05], [2.61, 5.67, 34.65], [3.91, 3.83, 33.25], [2.61, 5.67, 31.84], [3.91, 3.83, 30.44], [0.0, 1.99, 43.06], [1.31, 0.15, 41.66], [0.0, 1.99, 40.26], [1.31, 0.15, 38.86], [0.0, 1.99, 37.45], [1.31, 0.15, 36.05], [0.0, 1.99, 34.65], [1.31, 0.15, 33.25], [0.0, 1.99, 31.84], [1.31, 0.15, 30.44], [0.0, 5.67, 43.06], [1.31, 3.83, 41.66], [0.0, 5.67, 40.26], [1.31, 3.83, 38.86], [0.0, 5.67, 37.45], [1.31, 3.83, 36.05], [0.0, 5.67, 34.65], [1.31, 3.83, 33.25], [0.0, 5.67, 31.84], [1.31, 3.83, 30.44]], "relaxed_positions_A": [[2.6, 2.09, 7.34], [0.0, 7.15, 8.66], [0.0, 3.57, 8.87], [2.6, 0.22, 8.73], [2.61, 5.4, 10.4], [2.61, 1.71, 10.74], [0.0, 3.68, 12.42], [0.0, 0.0, 12.42], [2.6, 3.68, 12.42], [2.6, 1.84, 14.26], [2.6, 5.53, 14.26], [0.0, 0.0, 16.11], [0.0, 3.68, 16.11], [2.6, 0.0, 16.11], [2.6, 5.53, 17.95], [2.6, 1.84, 17.95], [0.0, 3.68, 19.79], [0.0, 0.0, 19.79], [2.6, 3.68, 19.79], [2.6, 1.84, 21.63], [2.6, 5.53, 21.63], [-0.01, 0.05, 23.49], [5.2, 3.63, 23.42], [2.59, 7.35, 23.5], [2.6, 5.28, 25.04], [2.58, 1.67, 25.55], [-0.02, 3.43, 27.4], [-0.03, 0.05, 27.26], [2.57, 3.8, 26.92], [2.58, 5.77, 28.36], [2.79, 2.15, 42.74], [4.09, 0.31, 41.34], [2.79, 2.15, 39.93], [4.09, 0.31, 38.53], [2.79, 2.15, 37.13], [4.09, 0.31, 35.73], [2.79, 2.15, 34.3], [4.09, 0.21, 32.94], [2.83, 2.11, 31.71], [4.12, 0.39, 30.15], [2.79, 5.84, 42.74], [4.09, 4.0, 41.34], [2.79, 5.84, 39.93], [4.09, 4.0, 38.53], [2.79, 5.84, 37.13], [4.09, 4.0, 35.73], [2.78, 5.85, 34.4], [4.09, 4.09, 33.01], [2.76, 5.86, 31.46], [4.09, 3.91, 30.28], [0.18, 2.15, 42.74], [1.49, 0.31, 41.34], [0.18, 2.15, 39.93], [1.49, 0.31, 38.53], [0.18, 2.15, 37.13], [1.49, 0.31, 35.73], [0.19, 2.15, 34.31], [1.48, 0.23, 32.95], [0.15, 2.16, 31.74], [1.47, 0.57, 30.16], [0.18, 5.84, 42.74], [1.49, 4.0, 41.34], [0.18, 5.84, 39.93], [1.49, 4.0, 38.53], [0.18, 5.84, 37.13], [1.49, 4.0, 35.73], [0.19, 5.84, 34.39], [1.49, 4.08, 32.97], [0.24, 5.83, 31.35], [1.5, 3.73, 30.22]], "largest_force_eV_per_A": 0.058}, "notes_on_the_results": {"warnings": ["Sr₃BiN's bare levels, and so the dipole, are those of its partly filled plane, and may be far from a real surface's. So may the line-up, where the crystals hardly bond.", "The Fermi level has reached r²SCAN's own valence band, whose carriers hold it back, so the barriers are less sure. The edges are read just behind the relaxed atoms.", "A negative barrier's size isn't reliable, since the edges were corrected after the charge had settled, and the k-mesh misses the band's extremum. It means that there is little or no barrier, and that the other is about the gap.", "The comparison with measurements had no search of the whole zone, and took every spin–orbit shift from r²SCAN, so it doesn't test how the edges of Sr₃BiN are found here."]}, "run_times": ["structure search with the learned potential PET-MAD and D3 (70 atoms): 93 s on 16 vCPUs (AMD EPYC).", "r²SCAN+rVV10 potentials and edges of a bulk crystal in our DFT code (5 atoms): 5 s on 16 vCPUs (AMD EPYC).", "HSE06 band edges of a bulk crystal in our DFT code (5 atoms): 6 s on 16 vCPUs (AMD EPYC).", "r²SCAN+rVV10 relaxation of a slab in our DFT code, 7 runs (30 to 70 atoms): 77 to 3,946 s each on 16 vCPUs (Intel Xeon).", "r²SCAN+rVV10 single point of a slab in our DFT code, 5 runs (30 to 70 atoms): 44 to 935 s each on 16 vCPUs (Intel Xeon).", "HSE06 band edges of Sr₃BiN, at listed points and over the zone, in our DFT code (5 atoms): 8 s on 16 vCPUs (AMD EPYC).", "HSE06 band edges of Sr₃BiN over the zone, without and with spin–orbit coupling, each started from r²SCAN, in our DFT code (5 atoms): 65 s on 16 vCPUs (Intel Xeon)."]}